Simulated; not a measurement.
{"property": "nucleation of a metal on a surface: a small cluster", "metal": "Rh", "atoms": 2, "substrate": "Si(100)-(2×1), with one NH₂ and one H on each dimer, and every NH₂ on the same side of the row", "series": ["Rh clusters on Si(100)-(2×1), with one NH₂ and one H on each dimer, and every NH₂ on the same side of the row, by the number of atoms", "Clusters of 2 atoms on Si(100)-(2×1), with one NH₂ and one H on each dimer, and every NH₂ on the same side of the row, by the metal", "Clusters of 2 Rh atoms, by the substrate"], "slab": "The slab was cut from the bulk crystal, with 7 atomic layers and an H-capped back. The lowest 2 layers and their H are held. The top's arrangement is the lowest in DFT of several that annealing with the learned potential PET-MAD-S proposed. Its cell has 88 atoms.", "method": "Plane-wave PAW DFT, with a dipole correction, a 2×2 k-mesh shifted off Γ and 0.03 eV of Gaussian smearing, from which the energies are extrapolated to none. r²SCAN+rVV10 (cutoff 510 eV) chose the structures. PBEsol (510 eV) and rev-vdW-DF2 (510 eV) relaxed those again wherever they give a value, with no wider search. All are on r²SCAN+rVV10's lattice. HSE06+D3(BJ) (510 eV) gives single points on r²SCAN+rVV10's structures. In the DFT code each final energy had a search for lower electronic states with collinear spins, which doesn't try every magnetic order. There is no spin–orbit, zero-point or thermal term, and no vibrations were calculated. The free atom is in each method's lowest state, which needn't be the real atom's.", "search": "The learned potentials PET-MAD-S v1.6.0 and PET-OMat-S v1.0.0 (with D3) and a third one relaxed 430 random, grown and altered starts, and any that split or came within 4.3 Å of its periodic image was dropped. r²SCAN+rVV10 at 450 eV on a 1×1 k-mesh shifted off Γ began to relax 8 of their low structures, and went on with 3, of which 1 had the full settings. A potential also chose some of the relaxations' steps, but every structure here ends on DFT's own forces (at most 0.06 eV/Å, or 0.08 in the other relaxed methods).", "definitions": "On the learned potentials most of this metal's clusters break bonds of this surface, so flat and heaped ones aren't compared. The energies are of the lowest structure that was met by relaxing clusters onto the surface, and include any reaction, so the binding against free atoms is only a lower bound. A positive binding is a gain.", "known_errors": "This method missed our own marks against measurements. In r²SCAN+rVV10, dimers' binding on metals had a median error of 47% (0.09 eV; always guessing the measured median gives 34%), too strong in 6 of 14, with the right sign in 10 of 11 changes over 0.1 eV. Lone atoms' binding, nearly all on metals, had a median error of 26% (0.53 eV; always guessing the measured median gives 15%), too strong in 21 of 26, with the right sign in 48 of 62 changes over 0.1 eV. Whether the flat cluster of six is the lower gave the observed wetting in 50 of 59 pairs, and wrongly said 'wets' in 9 and 'does not wet' in 0, while guessing that metals alone are wetted gets 50. No nitride, silica or passivated face was among these. A search of twice the effort from another seed, on 5 random pairs of this sort, ended over 0.1 eV lower for 3 of 10 structures and as much higher for 1 (by at most 0.6 eV, or 4% of that one's binding against free atoms).", "doubts": ["Some of these results are doubtful; see the notes after them."], "energies_eV": {"energy per atom over the bulk metal": {"r²SCAN+rVV10": 0.67, "PBEsol": 0.43, "rev-vdW-DF2": 0.71}, "binding per atom, against free atoms": {"r²SCAN+rVV10": 5.12, "PBEsol": 6.24, "rev-vdW-DF2": 5.4, "HSE06+D3(BJ)": 4.72}}, "structures_in_r²SCAN+rVV10": {"surface_cell_ang": [[10.87, 0.0], [0.0, 10.87]], "lowest": {"shape": "a line", "raised_atoms": 0, "distances_between_neighbours_ang": [2.99], "each_atom's_nearest_in_the_slab_ang": ["Si 2.38, Si 2.40, Si 2.43, Si 2.44, Si 2.53, Si 2.58", "Si 2.26, Si 2.31, N 2.34, Si 2.51, Si 2.53"], "heights_over_the_clean_slab's_highest_atom_but_H_ang": [-3.04, -2.14], "largest_move_of_a_slab_atom_but_H_ang": 0.95, "bader_charge_e": -1.51, "atoms'_Hirshfeld_moments_muB": [0.0, 0.0], "moment_of_the_cell_muB": 0.0, "highest_filled_and_lowest_empty_level_on_the_mesh_from_the_vacuum_eV": [-3.73, -3.2], "binding_within_the_cluster_lifted_off_and_frozen_eV": 1.43, "binding_of_that_frozen_cluster_to_the_slab_eV": 8.81, "distance_to_its_periodic_image_ang": 8.8, "atoms_from_its_middle_ang": ["Rh 0.86 1.14 -0.45", "Rh -0.86 -1.14 0.45"], "nearest_slab_atoms_ang": ["Si -1.51 0.94 -0.15", "Si -0.09 -0.74 -1.69", "N -0.39 -2.72 2.11", "Si 2.77 2.09 -1.50", "Si 1.24 3.53 -0.29", "Si -3.20 -0.46 1.05", "Si 1.27 0.79 -2.92", "Si 1.39 -2.00 -0.31", "Si -0.57 2.66 1.06", "H 0.27 -2.27 2.74", "Si 0.34 -3.75 0.84", "H -1.19 -3.06 2.64", "H -3.34 -0.72 2.53", "Si 4.17 0.64 -0.21"]}}, "states_in_HSE06+D3(BJ)": {"lowest": {"moment_of_the_cell_muB": 0.0, "highest_filled_and_lowest_empty_level_on_the_mesh_from_the_vacuum_eV": [-3.98, -3.05]}, "clean slab": {"band_edges_from_the_vacuum_on_a_2x2_mesh_through_Gamma_eV": [-4.75, -3.05]}}, "lone_adatom": {"in_r²SCAN+rVV10": {"each_atom's_nearest_in_the_slab_ang": ["Si 2.37, Si 2.37, Si 2.38, Si 2.38, Si 2.48, Si 2.54"], "heights_over_the_clean_slab's_highest_atom_but_H_ang": [-3.12], "largest_move_of_a_slab_atom_but_H_ang": 0.39, "bader_charge_e": -0.8, "atoms'_Hirshfeld_moments_muB": [0.3], "moment_of_the_cell_muB": 1.0, "highest_filled_and_lowest_empty_level_on_the_mesh_from_the_vacuum_eV": [-4.1, -3.79]}}, "free_atom's_unpaired_electrons": {"r²SCAN+rVV10": 3.0, "PBEsol": 3.0, "rev-vdW-DF2": 3.0, "HSE06+D3(BJ)": 3.0}, "bulk_metal_cohesive_energy_eV": {"r²SCAN+rVV10": 5.79, "PBEsol": 6.67, "rev-vdW-DF2": 6.11}, "clean_slab_in_r²SCAN+rVV10": {"band_edges_from_the_vacuum_on_a_2x2_mesh_through_Gamma_eV": [-4.46, -3.2]}, "notes_on_the_results": {"doubts": ["Under the lone adatom, a slab atom over 4.5 Å away moved by 1.3 Å, so its energy may include a change of the surface itself.", "The lone adatom lies 3.1 Å below the slab's highest atom but H, and so in the surface or a hollow of it.", "Under the lowest cluster, a slab atom over 4.5 Å away moved by 1.1 Å, so its energy may include a change of the surface itself.", "An atom of the lowest cluster lies 3.0 Å below the slab's highest atom but H, and so in the surface or a hollow of it.", "The cluster that the energies use lies wholly beneath the slab's top layer, so they say nothing of how the metal binds to this surface or wets it.", "Where a surface reacts, a wider search often finds a lower lone adatom, and this one has had none. So no binding of a lone adatom, or against one, is given.", "On the learned potentials, bonds of the slab parted under 100% of the clusters of four that were let down on it. Such structures are many, so a lower one may well have been missed, for the lone adatom too."]}, "run_times": ["relaxations with a learned potential, and not DFT, 3 runs (89 to 90 atoms): 5 to 8 s each on one shared H100.", "search for a cluster's structures on the learned potential PET-MAD-S v1.6.0, 2 runs (89 to 90 atoms): 619 to 1,370 s each on 8 vCPUs (AMD EPYC).", "search for a cluster's structures on the learned potential PET-OMat-S v1.0.0, 2 runs (89 to 90 atoms): 567 to 639 s each on 8 vCPUs (AMD EPYC, Intel Xeon).", "r²SCAN+rVV10 points of a first look at a cluster, in the DFT code, 11 runs (89 to 90 atoms): 103 to 314 s each on 8 vCPUs (AMD EPYC, AMD EPYC 9755, Intel Xeon).", "r²SCAN+rVV10 points of a first look at a cluster (first steps chosen on PET-MAD-S v1.6.0, corrected to them), in the DFT code, 3 runs (89 to 90 atoms): 156 to 292 s each on 8 vCPUs (AMD EPYC 9755, Intel Xeon).", "r²SCAN+rVV10 points of a first look at a cluster (first steps chosen on PET-OMat-S v1.0.0, corrected to them), in the DFT code, 2 runs (89 to 90 atoms): 146 to 221 s each on 8 vCPUs (AMD EPYC 9755, Intel Xeon).", "r²SCAN+rVV10 points that relax a cluster (first steps chosen on PET-MAD-S v1.6.0, corrected to them), in the DFT code (90 atoms): 98 s on 8 vCPUs (Intel Xeon).", "r²SCAN+rVV10 points that relax a cluster, in the DFT code, 2 runs (90 atoms): 19 to 77 s each on 8 vCPUs (AMD EPYC, AMD EPYC 9755).", "r²SCAN+rVV10 points that relax a cluster, with the search for lower states (first steps chosen on PET-MAD-S v1.6.0, corrected to them), in the DFT code (90 atoms): 328 s on 16 vCPUs (Intel Xeon).", "PBEsol points that relax a cluster, with the search for lower states (first steps chosen on PET-MAD-S v1.6.0, corrected to them), in the DFT code (90 atoms): 135 s on 16 vCPUs (Intel Xeon 6975P-C).", "rev-vdW-DF2 points that relax a cluster, with the search for lower states (first steps chosen on PET-MAD-S v1.6.0, corrected to them), in the DFT code (90 atoms): 170 s on 16 vCPUs (Intel Xeon 6975P-C).", "HSE06+D3(BJ) single point of a cluster on its slab, with the search for lower states, in the DFT code, 2 runs (89 to 90 atoms): 1,418 to 1,595 s each on 32 vCPUs (Intel Xeon).", "r²SCAN+rVV10 single points of a cluster lifted off its slab, with the search for lower states, in the DFT code (2 atoms): 812 s on 8 vCPUs (Intel Xeon).", "r²SCAN+rVV10 relaxation of a clean slab (88 atoms): 155 s on 16 vCPUs (Intel Xeon 6975P-C).", "test of whether clusters break a slab's bonds, on the learned potential PET-MAD-S v1.6.0 (92 atoms): 363 s on 4 vCPUs (AMD EPYC).", "test of whether clusters break a slab's bonds, on the learned potential PET-OMat-S v1.0.0 (92 atoms): 307 s on 4 vCPUs (AMD EPYC).", "drawing of a cluster's random starts, 5 runs (89 to 91 atoms): 3 to 5 s each on 4 vCPUs (AMD EPYC).", "r²SCAN+rVV10 points that relax a cluster (first steps chosen on PET-OMat-S v1.0.0, corrected to them), in the DFT code (89 atoms): 124 s on 8 vCPUs (AMD EPYC 9755).", "r²SCAN+rVV10 points that relax a cluster, with the search for lower states (first steps chosen on PET-OMat-S v1.0.0, corrected to them), in the DFT code (89 atoms): 352 s on 16 vCPUs (AMD EPYC 9755).", "PBEsol relaxation of a clean slab, 2 runs (88 atoms): 48 to 121 s each on 16 vCPUs (AMD EPYC 9755, Intel Xeon).", "PBEsol points that relax a cluster, with the search for lower states (first steps chosen on PET-OMat-S v1.0.0, corrected to them), in the DFT code (89 atoms): 213 s on 16 vCPUs (Intel Xeon 6975P-C).", "rev-vdW-DF2 relaxation of a clean slab, 2 runs (88 atoms): 74 to 239 s each on 16 vCPUs (AMD EPYC, AMD EPYC 9755).", "rev-vdW-DF2 points that relax a cluster, with the search for lower states (first steps chosen on PET-OMat-S v1.0.0, corrected to them), in the DFT code (89 atoms): 742 s on 16 vCPUs (Intel Xeon 6975P-C).", "rev-vdW-DF2 points that relax a cluster, with the search for lower states, in the DFT code, 2 runs (89 atoms): 557 to 920 s each on 16 vCPUs (AMD EPYC, Intel Xeon 6975P-C).", "r²SCAN+rVV10 single point of a clean slab, with the search for lower states, in the DFT code (88 atoms): 118 s on 16 vCPUs (Intel Xeon).", "r²SCAN+rVV10 states of a free atom in the DFT code (1 atoms): 51 s on 8 vCPUs (AMD EPYC).", "r²SCAN+rVV10 relaxation of a bulk metal in the DFT code (1 atoms): 11 s on 8 vCPUs (AMD EPYC).", "r²SCAN+rVV10 single point of a clean slab, for its band edges, in the DFT code (88 atoms): 7 s on 32 vCPUs (AMD EPYC).", "PBEsol single point of a clean slab, with the search for lower states, in the DFT code (88 atoms): 71 s on 16 vCPUs (Intel Xeon).", "PBEsol states of a free atom in the DFT code (1 atoms): 18 s on 8 vCPUs (AMD EPYC).", "PBEsol relaxation of a bulk metal in the DFT code (1 atoms): 8 s on 8 vCPUs (AMD EPYC).", "rev-vdW-DF2 single point of a clean slab, with the search for lower states, in the DFT code (88 atoms): 260 s on 16 vCPUs (Intel Xeon).", "rev-vdW-DF2 states of a free atom in the DFT code (1 atoms): 38 s on 8 vCPUs (AMD EPYC).", "rev-vdW-DF2 relaxation of a bulk metal in the DFT code (1 atoms): 8 s on 8 vCPUs (AMD EPYC).", "HSE06+D3(BJ) single point of a clean slab, with the search for lower states, in the DFT code (88 atoms): 772 s on 32 vCPUs (AMD EPYC 9755).", "HSE06+D3(BJ) states of a free atom in the DFT code (1 atoms): 57 s on 8 vCPUs (AMD EPYC).", "HSE06+D3(BJ) single point of a clean slab, for its band edges, in the DFT code (88 atoms): 43 s on 32 vCPUs (AMD EPYC 9755)."]}